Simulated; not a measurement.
{"material": "F-43m AlAs(110) on Pnma LaRhO₃(001)", "family": "junctions of semiconductors and insulators", "design": {"substrate": "LaRhO3", "film": "AlAs", "fit": 1}, "method": "One abrupt interface between two stoichiometric slabs in vacuum, at 0 K, with the film strained to the substrate. Indices are on the axes of each space group's standard setting. Each crystal was relaxed beforehand in r²SCAN+rVV10 in VASP. The learned potential PET-MAD ranked its faces and endings, and with D3 chose the arrangement, and but for magnetic metals and some other magnets set the film's thinning and inner displacements and each slab's far face, which DFT holds as they are. r²SCAN+rVV10 in our DFT code (PAW, 480 eV, dipole correction) relaxed up to 6 Å on each side of the interface, and the same atoms of each slab alone, for up to three pairs of endings. The values are those of the pair with the highest work of separation less the cost of its two cuts, which is the potential's less what the bare slabs gain in DFT. Band edges are those of the unstrained bulk crystals in HSE06, plus any spin–orbit shift from r²SCAN in VASP, lined up by the atoms' potentials in each slab's middle, and followed to the interface along any field there.", "check_against_measurements": {"summary": "The valence offsets were compared with published measurements on 103 pairs, whatever face was measured, and the conduction offsets on 40, many of them derived from measured gaps. They were 0.91 and 0.93 eV off (root mean square). Half of the valence offsets were within 0.38 eV, but 19 missed by over 1 eV, and the worst by 3.9 eV. Sorted afterwards, those with a face that is said to be made neutral by a partly filled plane, or with a warning of a field, did no better than predicting no change, and those with a gap of over 6 eV were about 1.2 eV off. The work and the dipole are unchecked. About a fifth of the library was added after this comparison: most of its magnets, ordered alloys and semimetals, every crystal of over 24 atoms, and those with Pr, Nd or a noble gas.", "properties": {"valence offset": {"bar": "missed, with a mean error in a change of 0.92 eV, against a bar of 0.35 and 1.76 for predicting no change", "least_change_taken_as_resolved": "0.95 eV"}, "conduction offset": {"bar": "missed, with a mean error in a change of 0.70 eV, against a bar of 0.35 and 1.42 for predicting no change", "least_change_taken_as_resolved": "0.95 eV"}}}, "known_limit": "Our DFT code often warns that a k-mesh, which is shifted off Γ, lacks the crystal's symmetry. For 107 bulk crystals with that warning, the HSE06 gaps were within 0.1 eV of VASP's. Its effect on the slabs is untested.", "warnings": ["Nothing tests how far the two crystals would react in time, or whether this interface could be grown. Other faces, endings or oxygen contents can give very different values."], "substrate": {"formula": "LaRhO3", "space_group": "Pnma", "lattice_lengths_A": [5.721, 7.881, 5.514], "face": "(001)", "cells_in_the_ending": 1, "outer_planes_before_relaxing": "O₂, O at 0.5 Å, La₂Rh₂ at 1.1 Å, O at 1.6 Å", "on_the_relaxed_bare_face": "each element's outermost atom lies at a depth of 0.0 Å for O, 0.8 Å for La and 1.0 Å for Rh", "hse06_gap_eV": 2.15, "r2scan_rvv10_gap_without_spin_orbit_coupling_eV": 0.87, "spin_orbit_coupling_included": true, "bare_ionisation_energy_eV": 5.58, "bare_electron_affinity_eV": 3.43}, "film": {"formula": "AlAs", "space_group": "F-43m", "lattice_lengths_A": [5.667, 5.667, 5.667], "face": "(110)", "cells_in_the_ending": 1, "outer_planes_before_relaxing": "AlAs, AlAs at 2.0 Å", "on_the_relaxed_bare_face": "each element's outermost atom lies at a depth of 0.0 Å for As and 0.7 Å for Al", "note": "The lattice lengths are the unstrained crystal's, and the bare levels the strained film's.", "hse06_gap_eV": 1.98, "r2scan_rvv10_gap_without_spin_orbit_coupling_eV": 1.76, "spin_orbit_coupling_included": true, "bare_ionisation_energy_eV": 5.74, "bare_electron_affinity_eV": 3.76}, "fit": "2 cells of AlAs(110) on 1 of LaRhO₃(001), with [001] along [100], in 45.1 Å² and 116 atoms; the film is strained by +0.9% and −1.7% in the plane and +0.0% along its normal", "values": {"valence_offset_eV": 0.88, "conduction_offset_eV": 0.71, "work_of_separation_J_per_m2": 2.56, "shortest_distance_across_A": 1.81, "interface_dipole_eV": 1.04, "alignment": "staggered (type II), with the lower conduction edge in LaRhO₃ and the higher valence edge in AlAs"}, "standard_errors": {}, "definitions": {"valence_offset_eV": "The film's valence edge less the substrate's.", "conduction_offset_eV": "The film's conduction edge less the substrate's.", "work_of_separation_J_per_m2": "The energy to part the interface into two relaxed slabs, with the film still strained.", "shortest_distance_across_A": "The shortest distance between an atom of the substrate and one of the film.", "interface_dipole_eV": "How far joining raises the film's levels against the substrate's, from where a common vacuum level puts them."}, "search": ["the learned potential PET-MAD, with D3's dispersion, relaxed 32 placings, and has a work of separation of 2.58 J/m² for this one", "LaRhO₃ ends, before relaxing and in one cell of its face, in O₂, O at 0.5 Å, La₂Rh₂ at 1.1 Å, O at 1.6 Å", "AlAs ends, before relaxing and in one cell of its face, in AlAs, AlAs at 2.0 Å"], "other_endings": [], "bonding": "shortest distance across 1.81 Å (Al–O, the film's atom first); contacts within 1.17 times their covalent radii and 0.7 Å of both atoms' shortest: Al–O 6.7 per nm² at 1.81–1.86 Å, As–Rh 4.4 per nm² at 2.52 Å", "structure": {"cell_A": [[5.721, 0.0, 0.0], [0.0, 7.881, 0.0], [0.0, 0.0, 51.84]], "symbols": "O O O La Rh Rh La O O O O O O La Rh Rh La O O O O O O La Rh Rh La O O O O O O La Rh Rh La O O O O O O La Rh Rh La O O O O O O La Rh Rh La O O O O O O La Rh Rh La O O O O O O La Rh Rh La O O O Al As Al As Al As Al As Al As Al As Al As Al As Al As Al As Al As Al As Al As Al As Al As Al As Al As Al As", "substrate_atoms": 80, "positions_from_the_learned_potential_A": [[0.98, 4.11, 6.64], [0.98, 7.74, 6.63], [2.73, 1.98, 7.15], [5.54, 5.93, 7.44], [2.68, 0.03, 7.65], [2.68, 3.93, 7.65], [0.28, 1.98, 7.45], [3.07, 5.92, 7.85], [4.54, 3.58, 8.61], [4.55, 0.38, 8.6], [1.72, 3.55, 9.34], [1.75, 0.35, 9.37], [0.17, 5.91, 9.73], [3.26, 1.97, 10.2], [5.71, 0.0, 10.28], [5.71, 3.94, 10.28], [2.56, 5.91, 10.33], [5.59, 1.97, 10.85], [4.0, 4.34, 11.37], [4.01, 7.48, 11.38], [1.15, 4.33, 11.97], [1.15, 7.49, 11.97], [2.73, 1.97, 12.51], [5.37, 5.91, 12.97], [2.86, 0.0, 13.05], [2.86, 3.94, 13.05], [0.35, 1.97, 13.13], [2.99, 5.91, 13.59], [4.57, 3.55, 14.13], [4.57, 0.39, 14.13], [1.71, 3.55, 14.73], [1.71, 0.39, 14.73], [0.13, 5.91, 15.27], [3.21, 1.97, 15.73], [0.0, 0.0, 15.81], [0.0, 3.94, 15.81], [2.51, 5.91, 15.89], [5.59, 1.97, 16.34], [4.01, 4.33, 16.89], [4.01, 7.49, 16.89], [1.15, 4.33, 17.49], [1.15, 7.49, 17.49], [2.73, 1.97, 18.03], [5.37, 5.91, 18.48], [2.86, 0.0, 18.56], [2.86, 3.94, 18.56], [0.35, 1.97, 18.65], [2.99, 5.91, 19.1], [4.57, 3.55, 19.64], [4.57, 0.39, 19.64], [1.71, 3.55, 20.24], [1.71, 0.39, 20.24], [0.13, 5.91, 20.78], [3.21, 1.97, 21.24], [0.0, 0.0, 21.32], [0.0, 3.94, 21.32], [2.51, 5.91, 21.4], [5.59, 1.97, 21.86], [4.01, 4.33, 22.4], [4.01, 7.49, 22.4], [1.14, 4.3, 23.02], [1.14, 7.52, 23.02], [2.71, 1.97, 23.52], [5.38, 5.91, 23.93], [2.89, 0.03, 24.08], [2.89, 3.91, 24.08], [0.33, 1.97, 24.18], [3.05, 5.91, 24.57], [4.53, 3.49, 25.23], [4.53, 0.45, 25.23], [1.8, 3.49, 25.8], [1.8, 0.45, 25.8], [0.27, 5.91, 26.24], [3.15, 1.97, 26.91], [0.09, 7.83, 26.89], [0.09, 3.99, 26.89], [2.61, 5.91, 26.8], [5.48, 1.97, 27.47], [4.2, 4.53, 27.98], [4.19, 7.29, 27.98], [0.17, 5.9, 44.51], [1.34, 7.87, 45.21], [2.58, 7.87, 43.09], [4.03, 5.89, 42.97], [5.47, 5.9, 40.97], [1.2, 7.87, 41.01], [2.59, 7.87, 38.99], [4.03, 5.9, 38.99], [5.45, 5.9, 36.98], [1.17, 7.87, 36.98], [2.59, 7.87, 34.98], [4.03, 5.9, 34.98], [5.51, 5.9, 33.02], [1.17, 0.02, 32.98], [2.65, 7.85, 31.01], [4.02, 5.9, 31.13], [4.98, 5.91, 28.91], [1.12, 7.69, 29.18], [0.17, 1.96, 44.51], [1.34, 3.92, 45.21], [2.58, 3.92, 43.09], [4.03, 1.95, 42.97], [5.47, 1.96, 40.97], [1.2, 3.93, 41.01], [2.59, 3.93, 38.99], [4.03, 1.96, 38.99], [5.45, 1.96, 36.98], [1.17, 3.93, 36.98], [2.59, 3.93, 34.98], [4.03, 1.96, 34.98], [5.42, 1.96, 32.96], [1.17, 3.9, 32.98], [2.65, 3.96, 31.01], [4.01, 1.96, 30.93], [0.07, 1.97, 29.23], [1.12, 4.13, 29.17]], "relaxed_positions_A": [[0.98, 4.11, 6.64], [0.98, 7.74, 6.63], [2.73, 1.98, 7.15], [5.54, 5.93, 7.44], [2.68, 0.03, 7.65], [2.68, 3.93, 7.65], [0.28, 1.98, 7.45], [3.07, 5.92, 7.85], [4.54, 3.58, 8.61], [4.55, 0.38, 8.6], [1.72, 3.55, 9.34], [1.75, 0.35, 9.37], [0.17, 5.91, 9.73], [3.26, 1.97, 10.2], [5.71, 0.0, 10.28], [5.71, 3.94, 10.28], [2.56, 5.91, 10.33], [5.59, 1.97, 10.85], [4.0, 4.34, 11.37], [4.01, 7.48, 11.38], [1.15, 4.33, 11.97], [1.15, 7.49, 11.97], [2.73, 1.97, 12.51], [5.37, 5.91, 12.97], [2.86, 0.0, 13.05], [2.86, 3.94, 13.05], [0.35, 1.97, 13.13], [2.99, 5.91, 13.59], [4.57, 3.55, 14.13], [4.57, 0.39, 14.13], [1.71, 3.55, 14.73], [1.71, 0.39, 14.73], [0.13, 5.91, 15.27], [3.21, 1.97, 15.73], [0.0, 0.0, 15.81], [0.0, 3.94, 15.81], [2.51, 5.91, 15.89], [5.59, 1.97, 16.34], [4.01, 4.33, 16.89], [4.01, 7.49, 16.89], [1.15, 4.33, 17.49], [1.15, 7.49, 17.49], [2.73, 1.97, 18.03], [5.37, 5.91, 18.48], [2.86, 0.0, 18.56], [2.86, 3.94, 18.56], [0.35, 1.97, 18.65], [2.99, 5.91, 19.1], [4.57, 3.55, 19.64], [4.57, 0.39, 19.64], [1.71, 3.55, 20.24], [1.71, 0.39, 20.24], [0.13, 5.91, 20.78], [3.21, 1.97, 21.24], [0.0, 0.0, 21.32], [0.0, 3.94, 21.32], [2.51, 5.91, 21.4], [5.59, 1.97, 21.86], [4.01, 4.33, 22.4], [4.01, 7.49, 22.4], [1.14, 4.3, 23.0], [1.14, 7.52, 23.0], [2.71, 1.97, 23.53], [5.38, 5.91, 23.94], [2.88, 0.03, 24.07], [2.88, 3.91, 24.07], [0.32, 1.97, 24.2], [3.03, 5.91, 24.53], [4.53, 3.53, 25.22], [4.53, 0.41, 25.22], [1.78, 3.49, 25.78], [1.78, 0.45, 25.78], [0.26, 5.91, 26.23], [3.12, 1.97, 26.93], [0.07, 7.82, 26.89], [0.07, 4.0, 26.89], [2.63, 5.91, 26.78], [5.44, 1.97, 27.46], [4.17, 4.53, 27.98], [4.17, 7.29, 27.98], [0.16, 5.91, 44.56], [1.33, 7.87, 45.25], [2.57, 7.87, 43.13], [4.02, 5.9, 43.01], [5.46, 5.91, 41.01], [1.19, 7.88, 41.06], [2.58, 7.88, 39.03], [4.03, 5.91, 39.03], [5.44, 5.91, 37.03], [1.17, 7.88, 37.03], [2.58, 7.88, 35.03], [4.03, 5.91, 35.03], [5.51, 5.91, 33.07], [1.17, 0.03, 33.01], [2.64, 7.84, 31.04], [4.02, 5.91, 31.19], [4.94, 5.91, 28.96], [1.08, 7.67, 29.19], [0.16, 1.97, 44.56], [1.33, 3.93, 45.25], [2.57, 3.93, 43.13], [4.02, 1.96, 43.01], [5.46, 1.97, 41.01], [1.19, 3.94, 41.06], [2.58, 3.94, 39.03], [4.03, 1.97, 39.03], [5.44, 1.97, 37.03], [1.17, 3.94, 37.03], [2.58, 3.94, 35.03], [4.03, 1.97, 35.03], [5.41, 1.97, 33.0], [1.17, 3.91, 33.01], [2.64, 3.97, 31.04], [4.01, 1.97, 30.96], [0.04, 1.97, 29.24], [1.08, 4.14, 29.19]], "largest_force_eV_per_A": 0.042}, "run_times": ["structure search with the learned potential PET-MAD and D3 (116 atoms): 389 s on 16 vCPUs (AMD EPYC).", "r²SCAN+rVV10 potentials and edges of a bulk crystal in our DFT code, 2 runs (2 to 20 atoms): 4 to 6 s each on 16 vCPUs (AMD EPYC).", "HSE06 band edges of a bulk crystal in our DFT code (20 atoms): 7 s on 60 vCPUs (AMD EPYC).", "HSE06 band edges of a bulk crystal in our DFT code (2 atoms): 6 s on 16 vCPUs (AMD EPYC).", "r²SCAN+rVV10 relaxation of a slab in our DFT code, 3 runs (36 to 116 atoms): 53 to 402 s each on 16 vCPUs (AMD EPYC, Intel Xeon).", "r²SCAN+rVV10 single point of a slab in our DFT code, 3 runs (36 to 116 atoms): 29 to 141 s each on 16 vCPUs (Intel Xeon)."]}